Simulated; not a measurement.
{"material": "P-4m2 AlGaAs₂(100) [zincblende (110)] on P6₃/mmc MgMoN₂(10-12)", "family": "junctions of semiconductors and insulators", "design": {"substrate": "MgMoN2", "film": "AlGaAs2", "fit": 1}, "method": "One abrupt interface between two stoichiometric slabs in vacuum, at 0 K, with the film strained to the substrate. Indices are on the axes of each space group's standard setting. Each crystal was relaxed beforehand in r²SCAN+rVV10 in VASP. The learned potential PET-MAD ranked its faces and endings, and with D3 chose the arrangement, and but for magnetic metals and some other magnets set the film's thinning and inner displacements and each slab's far face, which DFT holds as they are. r²SCAN+rVV10 in our DFT code (PAW, 480 eV, dipole correction) relaxed up to 6 Å on each side of the interface, and the same atoms of each slab alone, for up to three pairs of endings. The values are those of the pair with the highest work of separation less the cost of its two cuts, which is the potential's less what the bare slabs gain in DFT. Band edges are those of the unstrained bulk crystals in HSE06, plus any spin–orbit shift from r²SCAN in VASP, lined up by the atoms' potentials in each slab's middle, and followed to the interface along any field there.", "check_against_measurements": {"summary": "The valence offsets were compared with published measurements on 103 pairs, whatever face was measured, and the conduction offsets on 40, many of them derived from measured gaps. They were 0.91 and 0.93 eV off (root mean square). Half of the valence offsets were within 0.38 eV, but 19 missed by over 1 eV, and the worst by 3.9 eV. Sorted afterwards, those with a face that is said to be made neutral by a partly filled plane, or with a warning of a field, did no better than predicting no change, and those with a gap of over 6 eV were about 1.2 eV off. The work and the dipole are unchecked. About a fifth of the library was added after this comparison: most of its magnets, ordered alloys and semimetals, every crystal of over 24 atoms, and those with Pr, Nd or a noble gas.", "properties": {"valence offset": {"bar": "missed, with a mean error in a change of 0.92 eV, against a bar of 0.35 and 1.76 for predicting no change", "least_change_taken_as_resolved": "0.95 eV"}, "conduction offset": {"bar": "missed, with a mean error in a change of 0.70 eV, against a bar of 0.35 and 1.42 for predicting no change", "least_change_taken_as_resolved": "0.95 eV"}}}, "warnings": ["Under this face, AlGaAs₂'s ordered cell has planes with unlike shares of Ga and Al, where a random alloy's are alike. So its bare levels and the values belong to this ordering and ending, and needn't be the alloy's.", "AlGaAs₂ is a small ordered cell, which stands for a crystal whose mixed atoms are usually disordered. Its gap and band edges may differ from a random one's by a few tenths of an eV.", "Nothing tests how far the two crystals would react in time, or whether this interface could be grown. Other faces, endings or oxygen contents can give very different values."], "caution": "Some of these results are doubtful; see the notes after them.", "substrate": {"formula": "MgMoN2", "space_group": "P6_3/mmc", "lattice_lengths_A": [2.906, 2.906, 10.504], "face": "(10-12)", "cells_in_the_ending": 1, "outer_planes_before_relaxing": "N, MoN at 1.1 Å, Mg₂N at 1.4 Å, Mo at 1.7 Å", "on_the_relaxed_bare_face": "each element's outermost atom lies at a depth of 0.0 Å for N, 1.0 Å for Mo and 1.0 Å for Mg", "hse06_gap_eV": 1.28, "r2scan_rvv10_gap_without_spin_orbit_coupling_eV": 0.87, "spin_orbit_coupling_included": true, "bare_ionisation_energy_eV": 4.61, "bare_electron_affinity_eV": 3.33}, "film": {"formula": "AlGaAs2", "space_group": "P-4m2", "lattice_lengths_A": [3.996, 3.996, 5.672], "face": "(100)", "cells_in_the_ending": 1, "outer_planes_before_relaxing": "AlAs, GaAs at 2.0 Å", "on_the_relaxed_bare_face": "each element's outermost atom lies at a depth of 0.0 Å for As, 0.7 Å for Al and 2.1 Å for Ga", "note": "The lattice lengths are the unstrained crystal's, and the bare levels the strained film's.", "hse06_gap_eV": 1.75, "r2scan_rvv10_gap_without_spin_orbit_coupling_eV": 1.46, "spin_orbit_coupling_included": true, "bare_ionisation_energy_eV": 5.41, "bare_electron_affinity_eV": 3.66}, "fit": "3 cells of AlGaAs₂(100) on 2 of MgMoN₂(10-12), with [001] along [1-210], in 67.7 Å² and 232 atoms; the film is strained by +2.5% and −2.8% in the plane and −0.4% along its normal", "values": {"valence_offset_eV": -0.47, "conduction_offset_eV": 0.0, "work_of_separation_J_per_m2": 1.37, "shortest_distance_across_A": 1.85, "interface_dipole_eV": 0.33, "alignment": "between types I and II, as the two conduction edges are nearly level"}, "standard_errors": {}, "definitions": {"valence_offset_eV": "The film's valence edge less the substrate's.", "conduction_offset_eV": "The film's conduction edge less the substrate's.", "work_of_separation_J_per_m2": "The energy to part the interface into two relaxed slabs, with the film still strained.", "shortest_distance_across_A": "The shortest distance between an atom of the substrate and one of the film.", "interface_dipole_eV": "How far joining raises the film's levels against the substrate's, from where a common vacuum level puts them."}, "search": ["the learned potential PET-MAD, with D3's dispersion, relaxed 32 placings of 2 pairs of endings, and has a work of separation of 1.38 J/m² for this one", "MgMoN₂ ends, before relaxing and in one cell of its face, in N, MoN at 1.1 Å, Mg₂N at 1.4 Å, Mo at 1.7 Å", "AlGaAs₂ ends, before relaxing and in one cell of its face, in AlAs, GaAs at 2.0 Å", "AlGaAs₂'s indices are on its ordered cell's axes, and its (100) is the (110) face of its parent zincblende"], "other_endings": ["in the same DFT with AlGaAs₂ ending in GaAs, AlAs at 2.0 Å, which ranks 0.32 J/m² behind: valence offset −0.77 eV, conduction offset −0.30 eV, dipole +0.12 eV and work of separation 1.05 J/m², with a bare ionisation energy of 5.50 eV for AlGaAs₂ and As–N nearest across (its joined cell's furthest atom, of As, moved 0.43 Å; less sure, for next to no gap in the joined cell and states deep in a bare slab's gap)"], "bonding": "shortest distance across 1.85 Å (Al–N, the film's atom first); contacts within 1.17 times their covalent radii and 0.7 Å of both atoms' shortest: Al–N 5.9 per nm² at 1.85–2.03 Å, As–N 1.5 per nm² at 1.93 Å, As–Mg 3.0 per nm² at 2.55–2.98 Å, As–Mo 3.0 per nm² at 2.62–2.79 Å", "structure": {"cell_A": [[5.813, 0.0, 0.0], [0.0, 11.648, 0.0], [0.0, 0.0, 60.48]], "symbols": "N Mo N Mg Mg N Mo N N Mo N Mg Mg N Mo N N Mo N Mg Mg N Mo N N Mo N Mg Mg N Mo N N Mo N Mg Mg N Mo N N Mo N Mg Mg N Mo N N Mo N Mg Mg N Mo N N Mo N Mg Mg N Mo N N Mo N Mg Mg N Mo N N Mo N Mg Mg N Mo N N Mo N Mg Mg N Mo N N Mo N Mg Mg N Mo N N Mo N Mg Mg N Mo N N Mo N Mg Mg N Mo N N Mo N Mg Mg N Mo N N Mo N Mg Mg N Mo N N Mo N Mg Mg N Mo N N Mo N Mg Mg N Mo N N Mo N Mg Mg N Mo N N Mo N Mg Mg N Mo N Ga As Al As Ga As Al As Ga As Al As Ga As Al As Ga As Al As Ga As Al As Ga As Al As Ga As Al As Ga As Al As Ga As Al As Ga As Al As Ga As Al As Ga As Al As Ga As Al As Ga As Al As Ga As Al As Ga As Al As Ga As Al As", "substrate_atoms": 160, "positions_from_the_learned_potential_A": [[1.45, 8.85, 7.19], [1.46, 10.31, 8.18], [5.81, 0.19, 8.17], [1.45, 1.77, 8.34], [5.81, 7.7, 8.25], [0.0, 3.38, 8.53], [1.46, 4.8, 8.95], [0.0, 9.61, 9.51], [1.46, 6.78, 9.66], [0.0, 11.52, 10.4], [1.46, 1.38, 10.53], [0.0, 2.89, 10.7], [1.45, 8.72, 10.72], [1.46, 4.5, 10.88], [0.0, 6.05, 11.06], [1.45, 10.71, 11.68], [0.0, 7.92, 12.04], [1.45, 0.94, 12.6], [0.0, 2.47, 12.79], [1.45, 4.03, 12.97], [0.0, 9.86, 12.97], [0.0, 5.6, 13.15], [1.45, 7.13, 13.34], [0.0, 0.14, 13.9], [1.45, 9.02, 14.3], [0.0, 2.03, 14.86], [1.45, 3.56, 15.06], [0.0, 5.12, 15.24], [1.45, 10.95, 15.24], [1.45, 6.69, 15.42], [0.0, 8.22, 15.61], [1.45, 1.23, 16.17], [-0.0, 10.11, 16.57], [1.45, 3.12, 17.13], [0.0, 4.64, 17.33], [1.45, 6.21, 17.51], [0.0, 0.39, 17.51], [-0.0, 7.78, 17.69], [1.45, 9.3, 17.88], [0.0, 2.31, 18.44], [1.45, 11.19, 18.84], [-0.0, 4.2, 19.4], [1.45, 5.73, 19.6], [0.0, 7.3, 19.78], [1.45, 1.47, 19.78], [1.45, 8.86, 19.96], [0.0, 10.39, 20.15], [1.45, 3.4, 20.71], [2.91, 0.63, 21.11], [1.45, 5.29, 21.67], [0.0, 6.82, 21.87], [1.45, 8.39, 22.05], [0.0, 2.56, 22.05], [2.91, 9.95, 22.23], [1.45, 11.48, 22.42], [0.0, 4.49, 22.98], [1.45, 1.72, 23.38], [2.91, 6.38, 23.94], [1.45, 7.91, 24.14], [0.0, 9.47, 24.32], [1.45, 3.65, 24.32], [1.45, 11.04, 24.49], [5.81, 0.91, 24.69], [1.45, 5.58, 25.23], [2.91, 2.79, 25.62], [1.46, 7.47, 26.2], [5.8, 9.02, 26.4], [1.47, 10.58, 26.57], [0.01, 4.77, 26.55], [2.91, 0.46, 26.79], [1.44, 2.0, 26.92], [0.02, 6.71, 27.55], [1.44, 3.93, 27.82], [2.87, 8.54, 28.43], [1.45, 10.01, 28.66], [0.07, 0.01, 28.94], [1.44, 5.91, 29.09], [1.42, 1.67, 29.0], [0.0, 3.23, 29.1], [2.94, 4.89, 30.11], [4.36, 8.85, 7.19], [4.36, 10.31, 8.18], [2.91, 0.19, 8.17], [4.36, 1.77, 8.34], [2.91, 7.7, 8.25], [2.91, 3.38, 8.53], [4.37, 4.8, 8.95], [2.91, 9.61, 9.51], [4.36, 6.78, 9.66], [2.91, 11.52, 10.4], [4.36, 1.38, 10.53], [2.91, 2.89, 10.7], [4.36, 8.72, 10.72], [4.36, 4.5, 10.88], [2.91, 6.05, 11.06], [4.36, 10.71, 11.68], [2.91, 7.92, 12.04], [4.36, 0.94, 12.6], [2.91, 2.47, 12.79], [4.36, 4.03, 12.97], [2.91, 9.86, 12.97], [2.91, 5.6, 13.15], [4.36, 7.13, 13.34], [2.91, 0.14, 13.9], [4.36, 9.02, 14.3], [2.91, 2.03, 14.86], [4.36, 3.56, 15.06], [2.91, 5.12, 15.24], [4.36, 10.95, 15.24], [4.36, 6.69, 15.42], [2.91, 8.22, 15.61], [4.36, 1.23, 16.17], [2.91, 10.11, 16.57], [4.36, 3.12, 17.13], [2.91, 4.64, 17.33], [4.36, 6.21, 17.51], [2.91, 0.39, 17.51], [2.91, 7.78, 17.69], [4.36, 9.3, 17.88], [2.91, 2.31, 18.44], [4.36, 11.19, 18.84], [2.91, 4.2, 19.4], [4.36, 5.73, 19.6], [2.91, 7.3, 19.78], [4.36, 1.47, 19.78], [4.36, 8.86, 19.96], [2.91, 10.39, 20.15], [4.36, 3.4, 20.71], [5.81, 0.63, 21.11], [4.36, 5.29, 21.67], [2.91, 6.82, 21.87], [4.36, 8.39, 22.05], [2.91, 2.56, 22.05], [5.81, 9.95, 22.23], [4.36, 11.48, 22.42], [2.91, 4.49, 22.98], [4.36, 1.72, 23.38], [5.81, 6.38, 23.94], [4.36, 7.91, 24.14], [2.91, 9.47, 24.32], [4.36, 3.65, 24.32], [4.36, 11.04, 24.49], [2.91, 0.91, 24.69], [4.35, 5.58, 25.24], [5.81, 2.79, 25.62], [4.35, 7.47, 26.21], [2.92, 9.02, 26.39], [4.35, 10.58, 26.6], [2.89, 4.76, 26.55], [5.81, 0.47, 26.78], [4.36, 1.98, 26.94], [2.88, 6.68, 27.55], [4.35, 3.88, 27.81], [0.04, 8.64, 28.33], [4.42, 10.07, 29.0], [2.87, 0.02, 28.92], [4.35, 5.82, 28.73], [4.42, 1.6, 29.2], [2.88, 3.11, 29.07], [5.72, 4.87, 30.09], [0.88, 3.79, 52.58], [5.49, 1.85, 53.29], [4.22, 1.85, 51.17], [2.75, 3.79, 51.05], [1.28, 3.79, 49.06], [5.61, 1.84, 49.11], [4.21, 1.84, 47.09], [2.74, 3.79, 47.09], [1.3, 3.77, 45.1], [5.64, 1.83, 45.1], [4.21, 1.84, 43.11], [2.74, 3.79, 43.11], [1.3, 3.77, 41.12], [5.64, 1.83, 41.12], [4.21, 1.84, 39.13], [2.74, 3.79, 39.13], [1.3, 3.77, 37.14], [5.64, 1.83, 37.14], [4.18, 1.81, 35.15], [2.75, 3.77, 35.18], [1.12, 3.78, 33.36], [5.61, 1.79, 33.15], [4.16, 1.63, 31.14], [2.8, 3.7, 31.58], [0.88, 11.56, 52.58], [5.49, 9.62, 53.29], [4.22, 9.61, 51.17], [2.75, 11.55, 51.05], [1.28, 11.55, 49.06], [5.61, 9.61, 49.11], [4.21, 9.61, 47.09], [2.74, 11.55, 47.09], [1.3, 11.54, 45.1], [5.64, 9.59, 45.1], [4.21, 9.61, 43.11], [2.74, 11.55, 43.11], [1.3, 11.54, 41.12], [5.64, 9.59, 41.12], [4.21, 9.61, 39.13], [2.74, 11.55, 39.13], [1.3, 11.54, 37.14], [5.64, 9.59, 37.14], [4.28, 9.56, 35.07], [2.77, 11.5, 35.22], [1.26, 11.5, 33.34], [5.67, 9.58, 32.98], [4.16, 9.74, 30.93], [2.64, 11.49, 31.44], [0.88, 7.67, 52.58], [5.49, 5.73, 53.29], [4.22, 5.73, 51.17], [2.75, 7.67, 51.05], [1.28, 7.67, 49.06], [5.61, 5.73, 49.11], [4.21, 5.73, 47.09], [2.74, 7.67, 47.09], [1.3, 7.65, 45.1], [5.64, 5.71, 45.1], [4.21, 5.73, 43.11], [2.74, 7.67, 43.11], [1.3, 7.65, 41.12], [5.64, 5.71, 41.12], [4.21, 5.73, 39.13], [2.74, 7.67, 39.13], [1.3, 7.65, 37.14], [5.64, 5.71, 37.14], [4.18, 5.76, 35.19], [2.74, 7.69, 35.12], [1.45, 7.72, 33.0], [5.72, 5.83, 33.31], [4.46, 5.5, 31.3], [3.02, 7.62, 31.02]], "relaxed_positions_A": [[1.45, 8.85, 7.19], [1.46, 10.31, 8.18], [5.81, 0.19, 8.17], [1.45, 1.77, 8.34], [5.81, 7.7, 8.25], [0.0, 3.38, 8.53], [1.46, 4.8, 8.95], [0.0, 9.61, 9.51], [1.46, 6.78, 9.66], [0.0, 11.52, 10.4], [1.46, 1.38, 10.53], [0.0, 2.89, 10.7], [1.45, 8.72, 10.72], [1.46, 4.5, 10.88], [0.0, 6.05, 11.06], [1.45, 10.71, 11.68], [0.0, 7.92, 12.04], [1.45, 0.94, 12.6], [0.0, 2.47, 12.79], [1.45, 4.03, 12.97], [0.0, 9.86, 12.97], [0.0, 5.6, 13.15], [1.45, 7.13, 13.34], [0.0, 0.14, 13.9], [1.45, 9.02, 14.3], [0.0, 2.03, 14.86], [1.45, 3.56, 15.06], [0.0, 5.12, 15.24], [1.45, 10.95, 15.24], [1.45, 6.69, 15.42], [0.0, 8.22, 15.61], [1.45, 1.23, 16.17], [0.0, 10.11, 16.57], [1.45, 3.12, 17.13], [0.0, 4.64, 17.33], [1.45, 6.21, 17.51], [0.0, 0.39, 17.51], [0.0, 7.78, 17.69], [1.45, 9.3, 17.88], [0.0, 2.31, 18.44], [1.45, 11.19, 18.84], [0.0, 4.2, 19.4], [1.45, 5.73, 19.6], [0.0, 7.3, 19.78], [1.45, 1.47, 19.78], [1.45, 8.86, 19.96], [0.0, 10.39, 20.15], [1.45, 3.4, 20.71], [2.91, 0.63, 21.11], [1.45, 5.29, 21.67], [0.0, 6.82, 21.87], [1.45, 8.39, 22.05], [0.0, 2.56, 22.05], [2.91, 9.95, 22.23], [1.45, 11.48, 22.42], [0.0, 4.49, 22.98], [1.45, 1.72, 23.38], [2.91, 6.38, 23.94], [1.45, 7.91, 24.14], [0.0, 9.47, 24.32], [1.45, 3.65, 24.32], [1.45, 11.04, 24.49], [5.81, 0.91, 24.69], [1.45, 5.59, 25.24], [2.92, 2.79, 25.64], [1.46, 7.47, 26.21], [5.79, 9.02, 26.41], [1.46, 10.6, 26.59], [0.01, 4.77, 26.57], [2.91, 0.47, 26.8], [1.44, 2.0, 26.93], [0.02, 6.72, 27.56], [1.44, 3.91, 27.82], [2.81, 8.56, 28.43], [1.45, 10.03, 28.68], [0.07, 0.05, 28.99], [1.45, 5.98, 29.19], [1.43, 1.67, 28.99], [0.04, 3.25, 29.13], [2.96, 4.88, 30.11], [4.36, 8.85, 7.19], [4.36, 10.31, 8.18], [2.91, 0.19, 8.17], [4.36, 1.77, 8.34], [2.91, 7.7, 8.25], [2.91, 3.38, 8.53], [4.37, 4.8, 8.95], [2.91, 9.61, 9.51], [4.36, 6.78, 9.66], [2.91, 11.52, 10.4], [4.36, 1.38, 10.53], [2.91, 2.89, 10.7], [4.36, 8.72, 10.72], [4.36, 4.5, 10.88], [2.91, 6.05, 11.06], [4.36, 10.71, 11.68], [2.91, 7.92, 12.04], [4.36, 0.94, 12.6], [2.91, 2.47, 12.79], [4.36, 4.03, 12.97], [2.91, 9.86, 12.97], [2.91, 5.6, 13.15], [4.36, 7.13, 13.34], [2.91, 0.14, 13.9], [4.36, 9.02, 14.3], [2.91, 2.03, 14.86], [4.36, 3.56, 15.06], [2.91, 5.12, 15.24], [4.36, 10.95, 15.24], [4.36, 6.69, 15.42], [2.91, 8.22, 15.61], [4.36, 1.23, 16.17], [2.91, 10.11, 16.57], [4.36, 3.12, 17.13], [2.91, 4.64, 17.33], [4.36, 6.21, 17.51], [2.91, 0.39, 17.51], [2.91, 7.78, 17.69], [4.36, 9.3, 17.88], [2.91, 2.31, 18.44], [4.36, 11.19, 18.84], [2.91, 4.2, 19.4], [4.36, 5.73, 19.6], [2.91, 7.3, 19.78], [4.36, 1.47, 19.78], [4.36, 8.86, 19.96], [2.91, 10.39, 20.15], [4.36, 3.4, 20.71], [5.81, 0.63, 21.11], [4.36, 5.29, 21.67], [2.91, 6.82, 21.87], [4.36, 8.39, 22.05], [2.91, 2.56, 22.05], [5.81, 9.95, 22.23], [4.36, 11.48, 22.42], [2.91, 4.49, 22.98], [4.36, 1.72, 23.38], [5.81, 6.38, 23.94], [4.36, 7.91, 24.14], [2.91, 9.47, 24.32], [4.36, 3.65, 24.32], [4.36, 11.04, 24.5], [2.91, 0.91, 24.69], [4.36, 5.59, 25.25], [5.8, 2.79, 25.63], [4.35, 7.47, 26.22], [2.92, 9.03, 26.41], [4.35, 10.6, 26.62], [2.89, 4.76, 26.57], [5.8, 0.47, 26.79], [4.36, 2.0, 26.97], [2.86, 6.69, 27.56], [4.37, 3.91, 27.83], [0.04, 8.64, 28.35], [4.43, 10.07, 29.05], [2.87, 0.04, 28.96], [4.35, 5.83, 28.76], [4.41, 1.64, 29.25], [2.86, 3.14, 29.08], [5.75, 4.93, 30.1], [0.91, 3.78, 52.63], [5.52, 1.84, 53.34], [4.26, 1.84, 51.23], [2.78, 3.78, 51.1], [1.32, 3.78, 49.12], [5.64, 1.84, 49.16], [4.24, 1.84, 47.15], [2.77, 3.78, 47.15], [1.33, 3.76, 45.16], [5.67, 1.82, 45.16], [4.24, 1.84, 43.17], [2.77, 3.78, 43.17], [1.33, 3.76, 41.18], [5.67, 1.82, 41.18], [4.24, 1.84, 39.19], [2.77, 3.78, 39.19], [1.33, 3.76, 37.2], [5.67, 1.82, 37.2], [4.21, 1.81, 35.2], [2.77, 3.77, 35.22], [1.12, 3.78, 33.4], [5.63, 1.77, 33.18], [4.15, 1.65, 31.19], [2.81, 3.71, 31.64], [0.91, 11.55, 52.63], [5.52, 9.61, 53.34], [4.26, 9.61, 51.23], [2.78, 11.55, 51.1], [1.32, 11.54, 49.12], [5.64, 9.6, 49.16], [4.24, 9.6, 47.15], [2.77, 11.55, 47.15], [1.33, 11.53, 45.16], [5.67, 9.58, 45.16], [4.24, 9.6, 43.17], [2.77, 11.55, 43.17], [1.33, 11.53, 41.18], [5.67, 9.58, 41.18], [4.24, 9.6, 39.19], [2.77, 11.55, 39.19], [1.33, 11.53, 37.2], [5.67, 9.58, 37.2], [4.31, 9.55, 35.12], [2.81, 11.49, 35.29], [1.28, 11.5, 33.43], [5.7, 9.58, 33.03], [4.17, 9.77, 30.98], [2.63, 11.51, 31.49], [0.91, 7.67, 52.63], [5.52, 5.73, 53.34], [4.26, 5.72, 51.23], [2.78, 7.66, 51.1], [1.32, 7.66, 49.12], [5.64, 5.72, 49.16], [4.24, 5.72, 47.15], [2.77, 7.66, 47.15], [1.33, 7.65, 45.16], [5.67, 5.7, 45.16], [4.24, 5.72, 43.17], [2.77, 7.66, 43.17], [1.33, 7.65, 41.18], [5.67, 5.7, 41.18], [4.24, 5.72, 39.19], [2.77, 7.66, 39.19], [1.33, 7.65, 37.2], [5.67, 5.7, 37.2], [4.22, 5.75, 35.23], [2.76, 7.68, 35.17], [1.5, 7.72, 33.03], [5.74, 5.84, 33.34], [4.48, 5.48, 31.32], [3.1, 7.63, 31.04]], "largest_force_eV_per_A": 0.06}, "notes_on_the_results": {"warnings": ["Alone, the slab of MgMoN₂ has states deep in its gap, as a face that isn't fully reconstructed does. Its bare levels, the dipole and the work may therefore be far from a real surface's, and so may the line-up where the crystals hardly bond.", "The joined cell has next to no gap in r²SCAN, so the offsets depend on how the states there are filled."]}, "run_times": ["structure search with the learned potential PET-MAD and D3 (232 atoms): 247 s on 16 vCPUs (AMD EPYC).", "r²SCAN+rVV10 potentials and edges of a bulk crystal in our DFT code, 2 runs (4 to 8 atoms): 4 to 7 s each on 16 vCPUs (AMD EPYC, Intel Xeon).", "HSE06 band edges of a bulk crystal in our DFT code, 2 runs (4 to 8 atoms): 5 to 9 s each on 16 vCPUs (AMD EPYC).", "r²SCAN+rVV10 relaxation of a slab in our DFT code, 5 runs (72 to 232 atoms): 74 to 1,554 s each on 16 vCPUs (Intel Xeon).", "r²SCAN+rVV10 single point of a slab in our DFT code, 5 runs (72 to 232 atoms): 56 to 659 s each on 16 vCPUs (Intel Xeon)."]}